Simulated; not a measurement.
{"formula": "CaAg2P4O12", "space_group": "P4/nbm", "property": "band gap", "method": {"name": "HSE06, without phonons or spin–orbit coupling, but for the values that name the coupling", "program": "dft", "known_error": "In our tests on crystals other than halides to which it gave 4 to 6 eV, HSE06 missed 14 measured band gaps by 0.4 eV on average, nearly always too narrow, and 28 edges of absorption by as much, either way."}, "structure": {"origin_choice": 2, "cell": {"a": 9.749, "c": 5.082}, "sites": [["Ag", "4e", 0, 0, 0], ["Ca", "2a", 0.25, 0.25, 0], ["P", "8l", 0.532, 0.25, 0.5], ["O", "8m", 0.1362, 0.8638, 0.3855], ["O", "16n", 0.0443, 0.1956, 0.2691]], "relaxed_in": "r²SCAN", "starting_structure": "a guess, made by putting other elements into another crystal's structure, and relaxing or resizing it with learned potentials"}, "values": {"band_gap_eV": 4.59, "gap_type": "indirect", "valence_top_at": "Z", "conduction_bottom_at": "Γ", "least_direct_gap_eV": 4.62, "least_direct_gap_at": "Γ", "band_gap_with_spin_orbit_eV": 4.55}, "ground_state": {"method": "r²SCAN", "program": "dft", "energy_above_hull_meV_per_atom": 7, "band_gap_eV": 3.2, "magnetic_order": "none"}, "notes_on_the_results": {"notes": ["The gap with spin–orbit coupling is HSE06's, less the 0.04 eV that the coupling takes from the gap in r²SCAN on this structure."]}, "run_times": {"this_property": ["HSE06 single point with band energies (38 atoms, 12 k-points, bands at 4 k-points): 26 s on 16 vCPUs (AMD EPYC).", "r²SCAN+SOC single point with band energies (38 atoms, 24 k-points, with a search for the band edges over many further k-points): 31 s on 16 vCPUs (AMD EPYC).", "Together these used 15 vCPU-minutes.", "Of these, the runs added for a study of the band edges with spin–orbit coupling (methods run: r²SCAN+SOC) used 8.3 vCPU-minutes.", "A calculation may also rest on runs that weren't added for it."]}}